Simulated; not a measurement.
{"formula": "Ca3Pd7Bi4", "space_group": "C2/m", "property": "plasma frequency and Fermi velocity", "method": {"name": "r²SCAN", "program": "The DFT code and BoltzTraP2 26.3.1", "known_error": "In our tests on 28 metals, its plasma frequencies missed the measured ones by 13% in the median and were mostly too high, most of all in the magnets Fe and FeSn, at 1.7 and 2.6 times the measured."}, "notes": ["BoltzTraP2 interpolated the bands from 1440 irreducible k-points. The sums over the Fermi surface are at 300 K, without spin–orbit coupling. The plasma frequency is Drude's, unscreened. All electrons are taken to have one mean free path λ, which isn't calculated. Correlations that make electrons heavier are left out."], "structure": {"cell": {"a": 16.001, "b": 4.552, "c": 10.206, "beta": 124.82}, "sites": [["Ca", "2a", 0, 0, 0], ["Ca", "4i", 0.3312, 0, 0.3298], ["Pd", "2c", 0, 0, 0.5], ["Pd", "4i", 0.1124, 0, 0.8328], ["Pd", "4i", 0.3203, 0, 0.7154], ["Pd", "4i", 0.4919, 0, 0.6888], ["Bi", "4i", 0.1294, 0, 0.3961], ["Bi", "4i", 0.3277, 0, 0.9842]], "relaxed_in": "r²SCAN", "starting_structure": "a guess, made by putting other elements into another crystal's structure, and relaxing or resizing it with learned potentials"}, "values": {"plasma_frequency_eV": 2.91, "rms_fermi_velocity_1e5_m_per_s": 4.22, "resistivity_times_mean_free_path_1e-16_ohm_m2": 26.6, "lowest_plasma_frequency_eV": 2.48, "highest_plasma_frequency_eV": 3.46, "resistivity_times_mean_free_path_along_best_axis_1e-16_ohm_m2": 19.2, "resistivity_times_mean_free_path_along_worst_axis_1e-16_ohm_m2": 34.7}, "ground_state": {"method": "r²SCAN", "program": "dft", "energy_above_hull_meV_per_atom": 6, "magnetic_order": "none"}, "notes_on_the_results": {"notes": ["The plasma frequency is 3.46 eV along b, 2.70 at 20° from the normal to the bc plane and 2.48 at 20° from c, with a root mean square of 2.91. On their own k-mesh, these sums have 0.40 states per eV and atom at the Fermi level.", "The resistivity times λ is 19.2 × 10⁻¹⁶ Ω m² along b, 31.3 at 17° from the normal to the ab plane and 34.7 at 17° from a, with a harmonic mean of 26.6."]}, "run_times": {"this_property": ["r²SCAN single point with band energies, 8 runs (14 atoms, 160 k-points): from 21 s (bands at 72 k-points) to 75 s (bands at 320 k-points) on 16 vCPUs (AMD EPYC), summing to 6.0 min.", "BoltzTraP2, band interpolation and Boltzmann transport, 4 runs (14 atoms): from 2 s (8 bands, 72 irreducible k-points) to 9 s (9 bands, 1,440 irreducible k-points) on 4 vCPUs (Intel Xeon), summing to 17 s.", "Together these used 98 vCPU-minutes."]}}